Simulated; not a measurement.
{"title": "Ordered monolayers of R–COOH (R = biphenyl-4-yl) on bare anatase TiO₂(101)", "method": "Plane-wave PAW DFT in VASP 6.6.1, at 0 K with no vibrations. rev-vdW-DF2 relaxed the structures, and r²SCAN+rVV10, optB88-vdW and BEEF-vdW are single points on those. The three vdW-DFs use VASP's recommended PAW datasets at 500 eV, and r²SCAN+rVV10 harder ones at 600 eV. The single points have real-space projectors, a dipole correction and on a metal a finer mesh of k-points than the relaxations. Smearing is Gaussian, of 0.15 eV on a metal and otherwise 0.03, and energies are extrapolated to none. At each density, rigid molecules with extended chains were packed from random starts, the learned potential PET-MAD-S with D3 relaxed and varied the best of those, and DFT relaxed the lowest few. The free molecule is the lowest of up to four conformers, with its chain extended. A second search on the potential began from the lowest arrangements of the heads and their protons that it had found with ethyl tails.", "known_errors": "This kind of calculation missed our marks against measured monolayers, each of which was compared at its measured density, or else at the one with the lowest energy per molecule. For 33 layers the change of work function was off by 0.5 to 0.6 eV (69 to 87%, by the functional), mostly too negative, which is about as poor as guessing one value. Only 8 of those were measured from a clean face, and there rev-vdW-DF2 was off by 0.4 eV (56%). The tilts of 22 were off by 23° (109%), mostly too large. The thicknesses of 13 were off by 18%, and the densities of 18 by 19%, both mostly too small. The energies are unchecked. A second, harder search of 55 random layers found a packing over 0.1 eV lower for 3 of them, by up to 0.3 eV (16%). It moved their changes of work function, which depend strongly on the packing, by about 0.14 eV (12%) on average, and by up to 1.6 eV. Finer k-points moved 16 layers' energies by at most 0.02 eV (0.3% on average). The layer is a perfect crystal with at most three molecules in its cell, on a flat face. So small a cell can space the heads unevenly, which overstates a layer's crowding. A real layer has disordered chains, domains and pinholes, and may rebuild the face, as thiolates do on Cu, Ag and Au by binding adatoms. The search started from the stated form of the head, with acidic protons free to move, so another form may be lower. No barrier to forming the layer, or to its falling apart, was calculated. The energies leave out the entropy that a gas loses on binding, and any solvent, so they don't by themselves say which density forms. ", "face": {"name": "bare anatase TiO₂(101)", "made": "The slab was cut from the bulk crystal, with 4 corrugated layers, of which the lowest is held. Its back is bare and relaxed. It keeps the lattice constants of r²SCAN+rVV10, and was relaxed again in each layer's own cell."}, "molecule": {"formula": "C₁₃H₁₀O₂", "smiles": "OC(=O)c1ccc(cc1)c1ccccc1", "R": "biphenyl-4-yl"}, "equation": "R–COOH → RCOO* + H*", "notation": "* marks what is on the face, and a negative energy is downhill from the clean face and the gas. The H* is on one of the face's anions. A tilt is from the face's normal, and the thickness runs from the clean face's highest atom to each molecule's highest, both other than H, and is averaged over the cell's molecules. The change of work function is that of the vacuum level over the face, against that under the slab. It leaves out band bending.", "layers": [{"molecules_per_nm²": 5.17, "area_per_molecule_Å²": 19.3, "molecules_in_the_cell": 2, "k_points": "3×3", "energy_of_the_equation_per_molecule_eV": {"rev-vdW-DF2": -1.45, "r²SCAN+rVV10": -1.65, "optB88-vdW": -1.84, "BEEF-vdW": -0.64}, "energy_per_area_in_rev-vdW-DF2_eV_per_nm²": -7.5, "change_of_work_function_eV": {"rev-vdW-DF2": -2.2, "r²SCAN+rVV10": -2.23, "optB88-vdW": -2.21, "BEEF-vdW": -2.16}, "tilt_of_each_tail_degrees": [12, 12], "thickness_Å": 10.5, "each_molecule's_bonds_to_the_face_Å": ["O–Ti 2.04", "O–Ti 2.14"], "packings_relaxed_with_the_potential": 453, "DFT's_other_packings_above_it_eV_per_molecule": [0.05, 0.07], "notes_on_the_results": {"doubts": ["Protons moved as it relaxed. In each cell the molecules have given 1 to the face, where by the equation they give 2. The values are of the relaxed structure."]}}, {"molecules_per_nm²": 3.45, "area_per_molecule_Å²": 29.0, "molecules_in_the_cell": 2, "k_points": "2×2", "energy_of_the_equation_per_molecule_eV": {"rev-vdW-DF2": -1.87, "r²SCAN+rVV10": -2.01, "optB88-vdW": -2.24, "BEEF-vdW": -1.46}, "energy_per_area_in_rev-vdW-DF2_eV_per_nm²": -6.4, "change_of_work_function_eV": {"rev-vdW-DF2": -1.81, "r²SCAN+rVV10": -1.81, "optB88-vdW": -1.82, "BEEF-vdW": -1.76}, "tilt_of_each_tail_degrees": [44, 36], "thickness_Å": 8.8, "each_molecule's_bonds_to_the_face_Å": ["O–Ti 1.95", "O–Ti 2.06"], "packings_relaxed_with_the_potential": 473, "DFT's_other_packings_above_it_eV_per_molecule": [0.01, 0.09], "notes_on_the_results": {"doubts": ["Protons moved as it relaxed. In each cell the molecules have given 1 to the face, where by the equation they give 2. The values are of the relaxed structure."]}}, {"molecules_per_nm²": 2.58, "area_per_molecule_Å²": 38.7, "molecules_in_the_cell": 1, "k_points": "3×3", "energy_of_the_equation_per_molecule_eV": {"rev-vdW-DF2": -1.78, "r²SCAN+rVV10": -2.03, "optB88-vdW": -2.16, "BEEF-vdW": -1.32}, "energy_per_area_in_rev-vdW-DF2_eV_per_nm²": -4.6, "change_of_work_function_eV": {"rev-vdW-DF2": -1.34, "r²SCAN+rVV10": -1.33, "optB88-vdW": -1.35, "BEEF-vdW": -1.28}, "tilt_of_each_tail_degrees": [51], "thickness_Å": 7.2, "each_molecule's_bonds_to_the_face_Å": ["O–Ti 2.05, O–Ti 2.12"], "packings_relaxed_with_the_potential": 226, "DFT's_other_packings_above_it_eV_per_molecule": [0.01, 0.08]}], "between_the_densities": {"molecules_per_nm²_with_the_lowest_energy_per_molecule": {"rev-vdW-DF2": 3.45, "r²SCAN+rVV10": 2.58, "optB88-vdW": 3.45, "BEEF-vdW": 3.45}, "one_density_is_within_0.05_eV_of_the_lowest_in_every_method": true, "energy_of_each_added_molecule_eV": {"from 2.58 to 3.45 per nm²": {"rev-vdW-DF2": -2.1, "r²SCAN+rVV10": -2.0, "optB88-vdW": -2.5, "BEEF-vdW": -1.9}, "from 3.45 to 5.17 per nm²": {"rev-vdW-DF2": -0.6, "r²SCAN+rVV10": -0.9, "optB88-vdW": -1.0, "BEEF-vdW": 1.0}}, "note": "An added molecule's energy is a small difference between two layers, which magnifies their errors several times."}, "structure_of_one_layer": {"molecules_per_nm²": 5.17, "cell_Å": [[1.888, 5.124, 0.0], [-7.55, 0.0, 0.0], [0.0, 0.0, 42.0]], "atoms_Å": ["O -3.78 1.53 1.00 held", "Ti -3.78 3.12 1.88 held", "O -5.66 3.63 1.66 held", "O -3.78 5.08 2.40 held", "Ti -3.78 0.34 2.41 held", "O -3.78 2.17 3.38 held", "O -5.66 5.03 4.48", "Ti -0.00 1.65 5.32", "O -5.67 2.07 5.40", "O -0.00 3.56 5.98", "Ti -5.66 3.93 6.07", "O -0.01 0.63 6.89", "O -5.68 3.55 8.04", "Ti -0.01 0.24 8.82", "O -5.67 0.63 8.93", "O -0.01 2.11 9.55", "Ti -5.67 2.49 9.64", "O -5.67 4.31 10.41", "O -5.68 2.12 11.59", "Ti -5.65 4.01 12.37", "O 0.00 4.41 12.46", "O 0.01 0.72 13.17", "Ti -5.67 1.20 13.22", "O -5.61 2.93 13.93", "O -0.00 1.53 1.00 held", "Ti -0.00 3.12 1.88 held", "O -1.89 3.63 1.66 held", "O -0.00 5.08 2.40 held", "Ti -0.00 0.34 2.41 held", "O -0.00 2.17 3.38 held", "O -1.89 5.03 4.48", "Ti -3.78 1.65 5.32", "O -1.89 2.07 5.40", "O -3.78 3.57 5.98", "Ti -1.89 3.93 6.08", "O -3.78 0.63 6.89", "O -1.90 3.55 8.04", "Ti -3.78 0.23 8.81", "O -1.90 0.63 8.93", "O -3.79 2.11 9.54", "Ti -1.90 2.48 9.67", "O -1.88 4.32 10.41", "O -1.92 2.13 11.61", "Ti -1.90 4.03 12.33", "O -3.77 4.39 12.44", "O -3.78 0.71 13.19", "Ti -1.89 1.14 13.26", "O -1.85 2.93 13.94", "O -8.17 3.64 15.90", "C -7.61 4.76 16.09", "O -7.48 5.68 15.21", "C -7.12 5.01 17.48", "C -6.92 3.91 18.33", "C -6.60 4.10 19.66", "C -6.47 5.39 20.20", "C -6.65 6.47 19.34", "C -6.95 6.30 17.99", "C -6.22 5.56 21.65", "C -5.39 4.66 22.34", "C -5.22 4.76 23.72", "C -5.88 5.75 24.44", "C -6.69 6.66 23.76", "C -6.85 6.57 22.38", "H -7.05 2.91 17.92", "H -6.49 3.23 20.32", "H -6.54 7.48 19.73", "H -7.05 7.15 17.31", "H -4.81 3.92 21.78", "H -4.51 4.10 24.22", "H -5.75 5.82 25.53", "H -7.27 7.40 24.32", "H -7.58 7.21 21.89", "O -3.74 5.65 15.26", "C -3.79 4.75 16.13", "O -4.28 3.55 15.93", "C -3.34 4.98 17.52", "C -3.19 6.27 18.03", "C -2.89 6.46 19.38", "C -2.70 5.38 20.25", "C -2.82 4.09 19.71", "C -3.14 3.89 18.37", "C -2.44 5.55 21.69", "C -3.08 6.56 22.42", "C -2.92 6.66 23.80", "C -2.11 5.76 24.48", "C -1.44 4.76 23.77", "C -1.61 4.66 22.39", "H -3.31 7.12 17.36", "H -2.78 7.47 19.76", "H -2.71 3.22 20.36", "H -3.25 2.88 17.98", "H -3.80 7.21 21.92", "H -3.50 7.40 24.35", "H -1.98 5.83 25.57", "H -0.74 4.11 24.27", "H -1.03 3.92 21.83", "H -3.15 -1.83 14.81", "H 0.90 -1.75 15.02"]}, "run_times": ["rev-vdW-DF2 relaxation of a molecule in VASP, with the learned potential PET-MAD-S choosing the steps, 2 runs (25 atoms): 323 to 347 s each on 32 vCPUs (AMD EPYC).", "single points of a molecule in VASP, in rev-vdW-DF2, optB88-vdW, BEEF-vdW (25 atoms): 504 s on 32 vCPUs (AMD EPYC).", "single points of a molecule in VASP, in r²SCAN+rVV10 (25 atoms): 459 s on 32 vCPUs (AMD EPYC).", "search over packings with the learned potential PET-MAD-S and D3, 12 runs (70 to 122 atoms): 575 to 1,606 s each on 32 vCPUs (AMD EPYC, Intel Xeon).", "rev-vdW-DF2 relaxation in VASP, with the learned potential PET-MAD-S choosing the steps, 12 runs (72 to 122 atoms): 449 to 1,719 s each on 32 vCPUs (AMD EPYC, Intel Xeon).", "rev-vdW-DF2 relaxation in VASP, with the learned potential PET-MAD-S choosing the steps, 3 runs (48 atoms): 837 to 1,098 s each on 16 vCPUs (AMD EPYC).", "single points in VASP, in rev-vdW-DF2, optB88-vdW, BEEF-vdW, 4 runs (72 to 122 atoms): 658 to 954 s each on 32 vCPUs (AMD EPYC).", "single points in VASP, in r²SCAN+rVV10, 5 runs (48 to 122 atoms): 958 to 2,047 s each on 32 vCPUs (AMD EPYC, Intel Xeon).", "single points in VASP, in rev-vdW-DF2, with spin, 3 runs (73 to 122 atoms): 522 to 863 s each on 32 vCPUs (AMD EPYC, Intel Xeon).", "single points in VASP, in rev-vdW-DF2, optB88-vdW, BEEF-vdW (48 atoms): 665 s on 16 vCPUs (Intel Xeon).", "search over packings with the learned potential PET-MAD-S and D3, 6 runs (59 to 73 atoms): 293 to 834 s each on 16 vCPUs (AMD EPYC, Intel Xeon)."]}